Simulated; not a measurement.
{"series": "Wet etching by F⁻ with NH₄⁺, with 3 further water molecules: M(OH) with three M′H₃ groups, one of which leaves", "what_changes": "the elements M and M′", "about": "These values are gathered from the members' own records, and the series may have further members that aren't given here. A pair of members is compared in the methods that have both. The methods disagree on it if two put it in opposite orders, each by more than any stated margin, and it's otherwise too close to tell if one is within that margin. Signs are counted likewise. A percentage is null where the mean size is within the margin. Agreement between methods doesn't show that they're right.", "quantities": [{"quantity": "the free-energy barrier at 25 °C, in kJ/mol, as the largest rise from the separate reactants, their complex or an intermediate", "methods_and_checks": ["Each cluster is a free molecule, whose name gives the bond that breaks after a dash, or as atoms 1 and 2 of its SMILES, and one step's rate isn't a film's etch rate. The functionals' values are def2-TZVPD single points by PySCF 2.15.1, in SMD water unless another continuum is named, on B3LYP-D4's structures, which a learned potential proposed, and with B3LYP-D4's vibrations. Any CCSD(T) is Psi4 1.11's DLPNO, with MP2's correction to the basis limit and ωB97M-V's solvation. The separate reactants are the cluster alone, and the etchant with its waters, each at 1 mol/L but for water, which is pure. Every method's barrier is along the path whose top is the lowest found by ωB97M-V, though it may start from a minimum beside that path, and every method's highest free energy is on that same path, which needn't be the lowest by the other methods. These calculations missed their check against measurements. ωB97M-V's barriers are 13 kJ/mol (17%) off on average for molecules in water, and order 49 of 53 clearly different pairs rightly, but its differences are about as far off as the measured ones are large. Against films' etch rates it's 27 kJ/mol (30%) off for Si, Ge and their compounds, and 44 (54%) too low for metals' oxides. It orders only 24 of 35 clear pairs of films rightly, and wrongly makes nitride faster than silica in dilute HF, and Ge slower than Si in H₂O₂.", "The etchant's parts start together, and the cost of bringing them together from a dilute bath is left out."], "members": [{"member": "Si(SiH₃)₂(OH)–SiH₃", "note": "Associative. Its zero leaves out the coming together of F⁻ and NH₄⁺ from a dilute bath, whose free energy is −6 kJ/mol by ωB97M-V at 1 mol/L, from three waters round each.", "ωB97M-V": 75.6, "PBE0-D3(BJ)": 79.3, "r²SCAN-D4": 80.3, "LC-ωPBE-D3(BJ)": 101.1, "ωB97M-V in C-PCM": 68.2}, {"member": "Si(GeH₃)₂(OH)–GeH₃", "note": "Associative. Its zero leaves out the coming together of F⁻ and NH₄⁺ from a dilute bath, whose free energy is −6 kJ/mol by ωB97M-V at 1 mol/L, from three waters round each. Its record lists a doubt.", "ωB97M-V": 57.0, "PBE0-D3(BJ)": 60.5, "r²SCAN-D4": 58.1, "LC-ωPBE-D3(BJ)": 80.4, "ωB97M-V in C-PCM": 51.7}, {"member": "Ge(SiH₃)₂(OH)–SiH₃", "note": "Direct. Its zero leaves out the coming together of F⁻ and NH₄⁺ from a dilute bath, whose free energy is −6 kJ/mol by ωB97M-V at 1 mol/L, from three waters round each. Its record lists a doubt.", "ωB97M-V": 156.8, "PBE0-D3(BJ)": 158.1, "r²SCAN-D4": 157.3, "LC-ωPBE-D3(BJ)": 176.9, "ωB97M-V in C-PCM": 150.7}, {"member": "Ge(GeH₃)₂(OH)–GeH₃", "note": "Direct. Its zero leaves out the coming together of F⁻ and NH₄⁺ from a dilute bath, whose free energy is −6 kJ/mol by ωB97M-V at 1 mol/L, from three waters round each.", "ωB97M-V": 142.7, "PBE0-D3(BJ)": 136.5, "r²SCAN-D4": 129.7, "LC-ωPBE-D3(BJ)": 155.4, "ωB97M-V in C-PCM": 134.9}], "agreement": {"margin": 4.0, "all methods": {"on_each_member's_sign": {"agree": 4, "disagree": 0}, "on_each_pair's_order": {"agree": 6, "disagree": 0}}, "PBE0-D3(BJ) against ωB97M-V": {"on_each_member's_sign": {"agree": 4, "disagree": 0}, "on_each_pair's_order": {"agree": 6, "disagree": 0}, "mean_difference": 0.575, "mean_absolute_difference_as_percent_of_the_mean_size": 3.4, "mean_absolute_difference_in_changes_between_members_as_percent_of_their_mean_size": 8.7}, "r²SCAN-D4 against ωB97M-V": {"on_each_member's_sign": {"agree": 4, "disagree": 0}, "on_each_pair's_order": {"agree": 6, "disagree": 0}, "mean_difference": -1.67, "mean_absolute_difference_as_percent_of_the_mean_size": 4.5, "mean_absolute_difference_in_changes_between_members_as_percent_of_their_mean_size": 14.7}, "LC-ωPBE-D3(BJ) against ωB97M-V": {"on_each_member's_sign": {"agree": 4, "disagree": 0}, "on_each_pair's_order": {"agree": 6, "disagree": 0}, "mean_difference": 20.4, "mean_absolute_difference_as_percent_of_the_mean_size": 18.9, "mean_absolute_difference_in_changes_between_members_as_percent_of_their_mean_size": 11.4}, "ωB97M-V in C-PCM against ωB97M-V": {"on_each_member's_sign": {"agree": 4, "disagree": 0}, "on_each_pair's_order": {"agree": 6, "disagree": 0}, "mean_difference": -6.65, "mean_absolute_difference_as_percent_of_the_mean_size": 6.2, "mean_absolute_difference_in_changes_between_members_as_percent_of_their_mean_size": 2.4}}}, {"quantity": "the path's highest free energy above the separate reactants at 25 °C, in kJ/mol", "methods_and_checks": ["Each cluster is a free molecule, whose name gives the bond that breaks after a dash, or as atoms 1 and 2 of its SMILES, and one step's rate isn't a film's etch rate. The functionals' values are def2-TZVPD single points by PySCF 2.15.1, in SMD water unless another continuum is named, on B3LYP-D4's structures, which a learned potential proposed, and with B3LYP-D4's vibrations. Any CCSD(T) is Psi4 1.11's DLPNO, with MP2's correction to the basis limit and ωB97M-V's solvation. The separate reactants are the cluster alone, and the etchant with its waters, each at 1 mol/L but for water, which is pure. Every method's barrier is along the path whose top is the lowest found by ωB97M-V, though it may start from a minimum beside that path, and every method's highest free energy is on that same path, which needn't be the lowest by the other methods. These calculations missed their check against measurements. ωB97M-V's barriers are 13 kJ/mol (17%) off on average for molecules in water, and order 49 of 53 clearly different pairs rightly, but its differences are about as far off as the measured ones are large. Against films' etch rates it's 27 kJ/mol (30%) off for Si, Ge and their compounds, and 44 (54%) too low for metals' oxides. It orders only 24 of 35 clear pairs of films rightly, and wrongly makes nitride faster than silica in dilute HF, and Ge slower than Si in H₂O₂.", "The etchant's parts start together, and the cost of bringing them together from a dilute bath is left out."], "members": [{"member": "Si(SiH₃)₂(OH)–SiH₃", "ωB97M-V": 75.6, "PBE0-D3(BJ)": 79.3, "r²SCAN-D4": 80.3, "LC-ωPBE-D3(BJ)": 101.1, "ωB97M-V in C-PCM": 68.2}, {"member": "Si(GeH₃)₂(OH)–GeH₃", "ωB97M-V": 57.0, "PBE0-D3(BJ)": 60.5, "r²SCAN-D4": 58.1, "LC-ωPBE-D3(BJ)": 80.4, "ωB97M-V in C-PCM": 51.7}, {"member": "Ge(SiH₃)₂(OH)–SiH₃", "ωB97M-V": 156.8, "PBE0-D3(BJ)": 158.1, "r²SCAN-D4": 157.3, "LC-ωPBE-D3(BJ)": 176.9, "ωB97M-V in C-PCM": 150.7}, {"member": "Ge(GeH₃)₂(OH)–GeH₃", "ωB97M-V": 142.7, "PBE0-D3(BJ)": 136.5, "r²SCAN-D4": 129.7, "LC-ωPBE-D3(BJ)": 155.4, "ωB97M-V in C-PCM": 134.9}], "agreement": {"margin": 4.0, "all methods": {"on_each_member's_sign": {"agree": 4, "disagree": 0}, "on_each_pair's_order": {"agree": 6, "disagree": 0}}, "PBE0-D3(BJ) against ωB97M-V": {"on_each_member's_sign": {"agree": 4, "disagree": 0}, "on_each_pair's_order": {"agree": 6, "disagree": 0}, "mean_difference": 0.575, "mean_absolute_difference_as_percent_of_the_mean_size": 3.4, "mean_absolute_difference_in_changes_between_members_as_percent_of_their_mean_size": 8.7}, "r²SCAN-D4 against ωB97M-V": {"on_each_member's_sign": {"agree": 4, "disagree": 0}, "on_each_pair's_order": {"agree": 6, "disagree": 0}, "mean_difference": -1.67, "mean_absolute_difference_as_percent_of_the_mean_size": 4.5, "mean_absolute_difference_in_changes_between_members_as_percent_of_their_mean_size": 14.7}, "LC-ωPBE-D3(BJ) against ωB97M-V": {"on_each_member's_sign": {"agree": 4, "disagree": 0}, "on_each_pair's_order": {"agree": 6, "disagree": 0}, "mean_difference": 20.4, "mean_absolute_difference_as_percent_of_the_mean_size": 18.9, "mean_absolute_difference_in_changes_between_members_as_percent_of_their_mean_size": 11.4}, "ωB97M-V in C-PCM against ωB97M-V": {"on_each_member's_sign": {"agree": 4, "disagree": 0}, "on_each_pair's_order": {"agree": 6, "disagree": 0}, "mean_difference": -6.65, "mean_absolute_difference_as_percent_of_the_mean_size": 6.2, "mean_absolute_difference_in_changes_between_members_as_percent_of_their_mean_size": 2.4}}}]}